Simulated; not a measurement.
{"material": "I4/mmm In(110) on R-3c AlF₃(10-14)", "family": "metals on semiconductors and insulators", "design": {"substrate": "AlF3", "film": "In", "fit": 1}, "method": "One abrupt interface between two stoichiometric slabs in vacuum, at 0 K, with the film strained to the substrate. Each crystal was relaxed beforehand in r²SCAN+rVV10 in VASP. The learned potential PET-MAD ranked its faces and endings, and with D3 chose the arrangement, and but for a ferromagnet set the film's thinning and inner displacements and each slab's far face, which DFT holds as they are. r²SCAN+rVV10 in our DFT code (PAW, 480 eV, dipole correction) relaxed up to 6 Å on each side of the interface, and the same atoms of each slab alone, for up to three pairs of endings. The values are those of the pair with the highest work of separation less what its two cuts cost in the potential. Band edges are those of the unstrained bulk crystals in HSE06, plus any spin–orbit shift from r²SCAN in VASP, lined up by the atoms' potentials in each slab's middle, and followed to the interface along any field there.", "check_against_measurements": {"summary": "The barriers were compared with published measurements on 249 pairs, whatever face was measured and with a pair's two barriers related by its measured gap, and were 0.45 eV off for electrons and 0.53 for holes (root mean square), with the largest misses on wide gaps. Their differences between two substrates under one metal beat predicting none, though for electrons only narrowly without the gaps of over 5 eV, but those between two metals on one substrate didn't: they were 0.44 eV off against 0.38, though 70% of those measured at 0.2 eV or more had the right sign. The works were compared with those of 62 pairs, mostly from liquid drops on ceramics or glass and then raised by 28% (the median by which the solid metals' calculated surface energies exceed their liquids' measured surface tensions), and were 0.76 J/m² too high on average, most of all on nitrides, SiC and diamond, and their differences were worse than predicting none (1.04 against 0.54 J/m²). The dipole is unchecked. Where two metals' barriers were calculated to differ by 0.65 eV or more, the measured difference was typically a third of that, so a ranking of metals is the calculation's, and may not hold in real contacts. The 25 electron barriers that were calculated at 0.6 eV or less, with 1.5 eV or more for holes, were 0.5 eV too low on average. About a fifth of the library was added after this comparison: most of its magnets, ordered alloys and semimetals, every crystal of over 24 atoms, and those with Pr, Nd or a noble gas. Eleven electron barriers with those metals, seven of them Cr's, were then 0.77 eV off, or 0.43 without Cr on BN, which was 2.2 eV too low. Three more were stopped unfinished.", "properties": {"electron barrier": {"bar": "missed, with an error in a change of substrate of 0.63 eV, against a bar of 0.40 and 1.31 for predicting no change", "least_change_taken_as_resolved": "0.65 eV"}, "hole barrier": {"bar": "missed, with an error in a change of substrate of 0.80 eV, against a bar of 0.40 and 1.71 for predicting no change", "least_change_taken_as_resolved": "0.8 eV"}}, "failed": {"a barrier's change between two metals on one substrate": "an error of 0.44 eV, against a bar of 0.40 and 0.38 for predicting no change", "work of separation": "an error in a change of 1.04 J/m², against a bar of 0.45 and 0.54 for predicting no change"}}, "warnings": ["Nothing tests whether the two crystals would react, or whether this interface could be grown. Other faces, endings or oxygen contents can give very different values."], "caution": "Some of these results are doubtful; see the notes after them.", "substrate": {"formula": "AlF3", "space_group": "R-3c", "face": "(10-14)", "cells_in_the_ending": 1, "outer_planes_before_relaxing": "F₂, Al₂F₂ at 1.0 Å, F₂ at 2.0 Å, F₂ at 2.5 Å", "hse06_gap_eV": 10.75, "spin_orbit_coupling_included": false, "bare_ionisation_energy_eV": 14.07, "bare_electron_affinity_eV": 3.33}, "film": {"formula": "In", "space_group": "I4/mmm", "face": "(110)", "cells_in_the_ending": 1, "outer_planes_before_relaxing": "In, In at 2.3 Å", "bare_work_function_eV": 4.22}, "fit": "6 cells of In(110) on 2 of AlF₃(10-14), with [001] along [1-210], in 66.4 Å² and 158 atoms; the film is strained by +1.6% and −1.3% in the plane and −0.1% along its normal", "values": {"electron_barrier_eV": 1.36, "hole_barrier_eV": 9.39, "work_of_separation_J_per_m2": 0.18, "shortest_distance_across_A": 3.12, "interface_dipole_eV": -0.46}, "standard_errors": {"work_of_separation_J_per_m2": 0.01, "electron_barrier_eV": 0.08, "hole_barrier_eV": 0.08, "interface_dipole_eV": 0.11, "shortest_distance_across_A": 0.13}, "definitions": {"electron_barrier_eV": "The substrate's conduction edge less the Fermi level.", "hole_barrier_eV": "The Fermi level less the substrate's valence edge.", "work_of_separation_J_per_m2": "The energy to part the interface into two relaxed slabs, with the film still strained.", "shortest_distance_across_A": "The shortest distance between an atom of the substrate and one of the film.", "interface_dipole_eV": "How far joining raises the film's levels against the substrate's, from where a common vacuum level puts them.", "standard_errors": "Rough allowances for tied endings, a field in a slab or charge in r²SCAN's bands. They aren't statistical, and leave out the method's own error."}, "search": ["the learned potential PET-MAD, with D3's dispersion, relaxed 30 placings of 3 pairs of endings, and has a work of separation of 0.44 J/m² for this one", "AlF₃ ends, before relaxing and in one cell of its face, in F₂, Al₂F₂ at 1.0 Å, F₂ at 2.0 Å, F₂ at 2.5 Å"], "other_endings": ["in the same DFT with AlF₃ ending in F₂, Al₂F₂ at 1.5 Å, F₂ at 2.5 Å, F₂ at 3.0 Å, which ranks 0.00 J/m² behind: electron barrier 1.20 eV, hole barrier 9.55 eV, dipole −0.35 eV and work of separation 0.18 J/m²", "in the same DFT with AlF₃ ending in F, F at 0.5 Å, Al₂F₂ at 1.5 Å, F₂ at 2.5 Å, which ranks 0.04 J/m² behind: electron barrier 1.51 eV, hole barrier 9.24 eV, dipole −0.68 eV and work of separation 0.16 J/m²", "another pair of endings ties with the first, in this ranking or in the potential's alone, so its values could have come first"], "bonding": "shortest distance across 3.12 Å (In–F, the film's atom first); contacts within 1.17 times their covalent radii and 0.7 Å of both atoms' shortest: none", "structure": {"cell_A": [[4.795, 0.0, 0.0], [0.0, 13.851, 0.0], [0.0, 0.0, 46.08]], "symbols": "F F Al Al F F F F F F Al Al F F F F F F Al Al F F F F F F Al Al F F F F F F Al Al F F F F F F Al Al F F F F F F Al Al F F F F F F Al Al F F F F F F Al Al F F F F F F Al Al F F F F F F Al Al F F F F F F Al Al F F F F F F Al Al F F F F F F Al Al F F F F F F Al Al F F F F F F Al Al F F F F In In In In In In In In In In In In In In In In In In In In In In In In In In In In In In", "substrate_atoms": 128, "positions_from_the_learned_potential_A": [[3.12, 4.71, 6.81], [1.64, 1.26, 6.83], [2.35, 1.04, 8.3], [2.44, 4.5, 8.29], [2.9, 2.76, 8.4], [1.91, 6.22, 8.4], [0.92, 4.08, 9.16], [3.87, 0.62, 9.16], [1.4, 1.33, 9.77], [3.39, 4.8, 9.76], [0.02, 4.33, 10.72], [4.77, 0.87, 10.72], [0.5, 6.07, 10.74], [4.29, 2.61, 10.74], [3.32, 0.45, 11.69], [1.47, 3.91, 11.69], [3.86, 4.59, 12.24], [0.93, 1.13, 12.24], [2.4, 0.71, 13.22], [2.4, 4.18, 13.22], [2.88, 2.44, 13.22], [1.91, 5.91, 13.22], [0.96, 3.77, 14.21], [3.84, 0.31, 14.21], [1.44, 0.98, 14.72], [3.35, 4.44, 14.72], [4.8, 4.03, 15.71], [4.8, 0.57, 15.71], [0.48, 5.76, 15.71], [4.31, 2.3, 15.71], [3.35, 0.16, 16.71], [1.44, 3.63, 16.71], [3.84, 4.3, 17.21], [0.96, 0.83, 17.21], [2.4, 0.43, 18.21], [2.4, 3.89, 18.21], [2.88, 2.16, 18.21], [1.91, 5.62, 18.21], [0.96, 3.48, 19.2], [3.84, 0.02, 19.2], [1.44, 0.69, 19.71], [3.35, 4.15, 19.71], [4.8, 3.75, 20.7], [4.8, 0.29, 20.7], [0.48, 5.48, 20.7], [4.31, 2.02, 20.7], [3.34, 6.79, 21.7], [1.46, 3.32, 21.7], [3.88, 4.02, 22.27], [0.91, 0.55, 22.27], [2.38, 0.13, 23.16], [2.41, 3.59, 23.17], [2.91, 1.85, 23.21], [1.88, 5.31, 23.2], [1.0, 3.1, 24.19], [3.8, 6.56, 24.19], [1.53, 0.39, 24.8], [3.27, 3.86, 24.8], [4.79, 3.43, 25.58], [0.01, 13.81, 25.57], [0.52, 5.15, 25.54], [4.29, 1.68, 25.52], [4.32, 6.73, 27.17], [0.38, 3.29, 27.2], [3.12, 11.63, 6.81], [1.64, 8.19, 6.83], [2.35, 7.96, 8.3], [2.44, 11.42, 8.29], [2.9, 9.68, 8.4], [1.91, 13.15, 8.4], [0.92, 11.0, 9.16], [3.87, 7.55, 9.16], [1.4, 8.26, 9.77], [3.39, 11.72, 9.76], [0.02, 11.26, 10.72], [4.77, 7.79, 10.72], [0.5, 13.0, 10.74], [4.29, 9.53, 10.74], [3.32, 7.37, 11.69], [1.47, 10.84, 11.69], [3.86, 11.52, 12.24], [0.93, 8.05, 12.24], [2.4, 7.64, 13.22], [2.4, 11.1, 13.22], [2.88, 9.37, 13.22], [1.91, 12.83, 13.22], [0.96, 10.69, 14.21], [3.84, 7.23, 14.21], [1.44, 7.9, 14.72], [3.35, 11.37, 14.72], [4.8, 10.96, 15.71], [4.8, 7.5, 15.71], [0.48, 12.69, 15.71], [4.31, 9.23, 15.71], [3.35, 7.09, 16.71], [1.44, 10.55, 16.71], [3.84, 11.22, 17.21], [0.96, 7.76, 17.21], [2.4, 7.35, 18.21], [2.4, 10.82, 18.21], [2.88, 9.08, 18.21], [1.91, 12.55, 18.21], [0.96, 10.41, 19.2], [3.84, 6.95, 19.2], [1.44, 7.62, 19.71], [3.35, 11.08, 19.71], [4.8, 10.67, 20.7], [4.8, 7.21, 20.7], [0.48, 12.4, 20.7], [4.31, 8.94, 20.7], [3.34, 13.71, 21.7], [1.46, 10.24, 21.7], [3.88, 10.94, 22.27], [0.91, 7.48, 22.27], [2.38, 7.05, 23.17], [2.41, 10.52, 23.17], [2.91, 8.78, 23.21], [1.88, 12.24, 23.21], [1.0, 10.03, 24.19], [3.8, 13.48, 24.18], [1.52, 7.32, 24.8], [3.27, 10.79, 24.8], [4.78, 10.35, 25.58], [0.0, 6.88, 25.58], [0.52, 12.07, 25.53], [4.29, 8.61, 25.53], [4.34, 13.68, 27.18], [0.4, 10.22, 27.2], [4.34, 0.47, 39.27], [4.34, 2.77, 36.93], [4.34, 0.47, 34.61], [4.37, 2.79, 32.29], [4.4, 0.46, 29.9], [1.94, 2.78, 39.27], [1.94, 5.08, 36.93], [1.95, 2.78, 34.61], [1.92, 5.06, 32.26], [1.99, 2.73, 29.93], [4.34, 5.08, 39.27], [4.34, 7.39, 36.93], [4.34, 5.09, 34.61], [4.31, 7.36, 32.31], [4.3, 5.1, 29.86], [1.94, 7.39, 39.27], [1.94, 9.7, 36.93], [1.95, 7.39, 34.61], [1.93, 9.7, 32.3], [1.91, 7.4, 29.98], [4.34, 9.7, 39.27], [4.34, 12.01, 36.93], [4.34, 9.7, 34.61], [4.39, 11.99, 32.27], [4.34, 9.65, 29.88], [1.94, 12.01, 39.27], [1.94, 0.46, 36.93], [1.95, 12.01, 34.61], [1.98, 0.46, 32.32], [2.04, 12.0, 29.98]], "relaxed_positions_A": [[3.12, 4.71, 6.81], [1.64, 1.26, 6.83], [2.35, 1.04, 8.3], [2.44, 4.5, 8.29], [2.9, 2.76, 8.4], [1.91, 6.22, 8.4], [0.92, 4.08, 9.16], [3.87, 0.62, 9.16], [1.4, 1.33, 9.77], [3.39, 4.8, 9.76], [0.02, 4.33, 10.72], [4.77, 0.87, 10.72], [0.5, 6.07, 10.74], [4.29, 2.61, 10.74], [3.32, 0.45, 11.69], [1.47, 3.91, 11.69], [3.86, 4.59, 12.24], [0.93, 1.13, 12.24], [2.4, 0.71, 13.22], [2.4, 4.18, 13.22], [2.88, 2.44, 13.22], [1.91, 5.91, 13.22], [0.96, 3.77, 14.21], [3.84, 0.31, 14.21], [1.44, 0.98, 14.72], [3.35, 4.44, 14.72], [4.8, 4.03, 15.71], [4.8, 0.57, 15.71], [0.48, 5.76, 15.71], [4.31, 2.3, 15.71], [3.35, 0.16, 16.71], [1.44, 3.63, 16.71], [3.84, 4.3, 17.21], [0.96, 0.83, 17.21], [2.4, 0.43, 18.21], [2.4, 3.89, 18.21], [2.88, 2.16, 18.21], [1.91, 5.62, 18.21], [0.96, 3.48, 19.2], [3.84, 0.02, 19.2], [1.44, 0.69, 19.71], [3.35, 4.15, 19.71], [4.8, 3.75, 20.7], [4.8, 0.29, 20.7], [0.48, 5.48, 20.7], [4.31, 2.02, 20.7], [3.33, 6.81, 21.68], [1.47, 3.35, 21.68], [3.86, 4.01, 22.22], [0.92, 0.55, 22.23], [2.37, 0.13, 23.2], [2.42, 3.6, 23.2], [2.89, 1.86, 23.19], [1.9, 5.32, 23.19], [0.99, 3.15, 24.15], [3.82, 6.61, 24.12], [1.45, 0.38, 24.76], [3.34, 3.85, 24.76], [4.87, 3.43, 25.62], [-0.09, 13.81, 25.61], [0.5, 5.18, 25.58], [4.31, 1.71, 25.59], [3.72, 6.59, 26.91], [0.98, 3.16, 26.98], [3.12, 11.63, 6.81], [1.64, 8.19, 6.83], [2.35, 7.96, 8.3], [2.44, 11.42, 8.29], [2.9, 9.68, 8.4], [1.91, 13.15, 8.4], [0.92, 11.0, 9.16], [3.87, 7.55, 9.16], [1.4, 8.26, 9.77], [3.39, 11.72, 9.76], [0.02, 11.26, 10.72], [4.77, 7.79, 10.72], [0.5, 13.0, 10.74], [4.29, 9.53, 10.74], [3.32, 7.37, 11.69], [1.47, 10.84, 11.69], [3.86, 11.52, 12.24], [0.93, 8.05, 12.24], [2.4, 7.64, 13.22], [2.4, 11.1, 13.22], [2.88, 9.37, 13.22], [1.91, 12.83, 13.22], [0.96, 10.69, 14.21], [3.84, 7.23, 14.21], [1.44, 7.9, 14.72], [3.35, 11.37, 14.72], [4.8, 10.96, 15.71], [4.8, 7.5, 15.71], [0.48, 12.69, 15.71], [4.31, 9.23, 15.71], [3.35, 7.09, 16.71], [1.44, 10.55, 16.71], [3.84, 11.22, 17.21], [0.96, 7.76, 17.21], [2.4, 7.35, 18.21], [2.4, 10.82, 18.21], [2.88, 9.08, 18.21], [1.91, 12.55, 18.21], [0.96, 10.41, 19.2], [3.84, 6.95, 19.2], [1.44, 7.62, 19.71], [3.35, 11.08, 19.71], [4.8, 10.67, 20.7], [4.8, 7.21, 20.7], [0.48, 12.4, 20.7], [4.31, 8.94, 20.7], [3.32, 13.73, 21.67], [1.47, 10.27, 21.67], [3.87, 10.94, 22.22], [0.93, 7.47, 22.22], [2.37, 7.06, 23.2], [2.43, 10.52, 23.2], [2.9, 8.78, 23.19], [1.9, 12.24, 23.19], [0.98, 10.07, 24.13], [3.81, 13.53, 24.12], [1.45, 7.32, 24.76], [3.35, 10.77, 24.76], [4.89, 10.35, 25.62], [-0.08, 6.89, 25.62], [0.49, 12.1, 25.59], [4.31, 8.64, 25.61], [3.72, 13.52, 26.91], [1.09, 10.06, 26.91], [4.33, 0.43, 39.2], [4.33, 2.74, 36.86], [4.33, 0.43, 34.54], [4.43, 2.78, 32.24], [4.57, 0.47, 29.91], [1.93, 2.74, 39.2], [1.93, 5.05, 36.86], [1.93, 2.74, 34.54], [1.91, 5.07, 32.15], [2.18, 2.64, 29.81], [4.33, 5.05, 39.2], [4.33, 7.35, 36.86], [4.33, 5.05, 34.54], [4.25, 7.37, 32.22], [4.26, 5.11, 29.83], [1.93, 7.36, 39.2], [1.93, 9.66, 36.86], [1.93, 7.36, 34.54], [1.86, 9.68, 32.17], [1.76, 7.4, 29.74], [4.33, 9.67, 39.2], [4.33, 11.97, 36.86], [4.33, 9.67, 34.54], [4.36, 11.93, 32.15], [4.16, 9.58, 29.81], [1.93, 11.97, 39.2], [1.93, 0.43, 36.86], [1.93, 11.98, 34.54], [2.05, 0.4, 32.26], [2.04, 12.02, 29.73]], "largest_force_eV_per_A": 0.07}, "notes_on_the_results": {"known_limit": "Against measurements of liquid metals on crystals with a gap, this method's works of separation did worse than predicting no change. They are those of ideal, clean faces, and can be many times the measured ones, above all on diamond, SiC and nitrides. Where a line on other endings gives only their values, their warnings weren't printed. Such an ending may have a field, charge in its bands, next to no gap or rearranged atoms, as about half of those in a test of junctions did. Our DFT code often warns that a k-mesh, which is shifted off Γ, lacks the crystal's symmetry. For 107 bulk crystals with that warning, the HSE06 gaps were within 0.1 eV of VASP's. Its effect on the slabs is untested. "}, "run_times": ["structure search with the learned potential PET-MAD and D3 (158 atoms): 786 s on 16 vCPUs (AMD EPYC).", "r²SCAN+rVV10 potentials and edges of a bulk crystal in our DFT code (8 atoms): 9 s on 16 vCPUs (AMD EPYC).", "HSE06 band edges of a bulk crystal in our DFT code (8 atoms): 10 s on 16 vCPUs (Intel Xeon).", "r²SCAN+rVV10 relaxation of a slab in our DFT code, 7 runs (30 to 158 atoms): 14 to 691 s each on 16 vCPUs (AMD EPYC).", "r²SCAN+rVV10 single point of a slab in our DFT code, 7 runs (30 to 158 atoms): 18 to 194 s each on 16 vCPUs (AMD EPYC, Intel Xeon)."]}